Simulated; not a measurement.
{"material": "Cmcm HfTe₅(010) on P6₃/mmc YSF(0001)", "family": "metals on semiconductors and insulators", "design": {"substrate": "YSF", "film": "HfTe5", "fit": 1}, "method": "One abrupt interface between two stoichiometric slabs in vacuum, at 0 K, with the film strained to the substrate. Indices are on the axes of each space group's standard setting. Each crystal was relaxed beforehand in r²SCAN+rVV10 in VASP. The learned potential PET-MAD ranked its faces and endings, and with D3 chose the arrangement, and but for magnetic metals and some other magnets set the film's thinning and inner displacements and each slab's far face, which DFT holds as they are. r²SCAN+rVV10 in our DFT code (PAW, 480 eV, dipole correction) relaxed up to 6 Å on each side of the interface, and the same atoms of each slab alone, for up to three pairs of endings. The values are those of the pair with the highest work of separation less the cost of its two cuts, which is the potential's less what the bare slabs gain in DFT. Band edges are those of the unstrained bulk crystals in HSE06, plus any spin–orbit shift from r²SCAN in VASP, lined up by the atoms' potentials in each slab's middle, and followed to the interface along any field there.", "check_against_measurements": {"summary": "The barriers were compared with published measurements on 249 pairs, whatever face was measured and with a pair's two barriers related by its measured gap, and were 0.45 eV off for electrons and 0.53 for holes (root mean square), with the largest misses on wide gaps. Their differences between two substrates under one metal beat predicting none, though for electrons only narrowly without the gaps of over 5 eV, but those between two metals on one substrate didn't: they were 0.44 eV off against 0.38, though 70% of those measured at 0.2 eV or more had the right sign. The works were compared with those of 62 pairs, mostly from liquid drops on ceramics or glass and then raised by 28% (the median by which the solid metals' calculated surface energies exceed their liquids' measured surface tensions), and were 0.76 J/m² too high on average, most of all on nitrides, SiC and diamond, and their differences were worse than predicting none (1.04 against 0.54 J/m²). The dipole is unchecked. Where two metals' barriers were calculated to differ by 0.65 eV or more, the measured difference was typically a third of that, so a ranking of metals is the calculation's, and may not hold in real contacts. The 25 electron barriers that were calculated at 0.6 eV or less, with 1.5 eV or more for holes, were 0.5 eV too low on average. About a fifth of the library was added after this comparison: most of its magnets, ordered alloys and semimetals, every crystal of over 24 atoms, and those with Pr, Nd or a noble gas. Eleven electron barriers with those metals, seven of them Cr's, were then 0.77 eV off, or 0.43 without Cr on BN, which was 2.2 eV too low. Three more were stopped unfinished.", "properties": {"electron barrier": {"bar": "missed, with an error in a change of substrate of 0.63 eV, against a bar of 0.40 and 1.31 for predicting no change", "least_change_taken_as_resolved": "0.65 eV"}, "hole barrier": {"bar": "missed, with an error in a change of substrate of 0.80 eV, against a bar of 0.40 and 1.71 for predicting no change", "least_change_taken_as_resolved": "0.8 eV"}}, "failed": {"a barrier's change between two metals on one substrate": "an error of 0.44 eV, against a bar of 0.40 and 0.38 for predicting no change", "work of separation": "an error in a change of 1.04 J/m², against a bar of 0.45 and 0.54 for predicting no change"}}, "known_limit": "Against measurements of liquid metals on crystals with a gap, this method's works of separation did worse than predicting no change. They are those of ideal, clean faces, and can be many times the measured ones, above all on diamond, SiC and nitrides.", "warnings": ["Nothing tests how far the two crystals would react in time, or whether this interface could be grown. Other faces, endings or oxygen contents can give very different values."], "caution": "Some of these results are doubtful; see the notes after them.", "substrate": {"formula": "YSF", "space_group": "P6_3/mmc", "lattice_lengths_A": [4.027, 4.027, 16.708], "face": "(0001)", "cells_in_the_ending": 2, "outer_planes_before_relaxing": "YF₂, S₂ at 2.7 Å", "on_the_relaxed_bare_face": "each element's outermost atom lies at a depth of 0.0 Å for F, 1.5 Å for Y and 4.1 Å for S", "hse06_gap_eV": 3.53, "r2scan_rvv10_gap_without_spin_orbit_coupling_eV": 2.94, "spin_orbit_coupling_included": true, "bare_ionisation_energy_eV": 6.94, "bare_electron_affinity_eV": 3.41}, "film": {"formula": "HfTe5", "space_group": "Cmcm", "lattice_lengths_A": [3.994, 14.745, 13.71], "face": "(010)", "cells_in_the_ending": 1, "outer_planes_before_relaxing": "Te₂, HfTe at 1.5 Å, Te₂ at 2.1 Å", "on_the_relaxed_bare_face": "each element's outermost atom lies at a depth of 0.0 Å for Te and 1.7 Å for Hf", "note": "The lattice lengths are the unstrained crystal's, and the bare levels the strained film's.", "bare_work_function_eV": 4.59}, "fit": "1 cell of HfTe₅(010) on 4 of YSF(0001), with [100] along [1-210], in 56.2 Å² and 96 atoms; the film is strained by +1.7% and +0.8% in the plane and −0.5% along its normal", "values": {"electron_barrier_eV": 2.23, "hole_barrier_eV": 1.3, "work_of_separation_J_per_m2": 0.31, "shortest_distance_across_A": 2.88, "interface_dipole_eV": -1.06}, "standard_errors": {"electron_barrier_eV": 0.12, "hole_barrier_eV": 0.12, "interface_dipole_eV": 0.12}, "definitions": {"electron_barrier_eV": "The substrate's conduction edge less the Fermi level.", "hole_barrier_eV": "The Fermi level less the substrate's valence edge.", "work_of_separation_J_per_m2": "The energy to part the interface into two relaxed slabs, with the film still strained.", "shortest_distance_across_A": "The shortest distance between an atom of the substrate and one of the film.", "interface_dipole_eV": "How far joining raises the film's levels against the substrate's, from where a common vacuum level puts them.", "standard_errors": "Rough allowances for tied endings, a field in a slab, charge in r²SCAN's bands or a semimetal's gap on the k-mesh. They aren't statistical, and leave out the method's own error."}, "search": ["the learned potential PET-MAD, with D3's dispersion, relaxed 32 placings, and has a work of separation of 0.31 J/m² for this one", "YSF(0001) is made neutral by a partly filled outer plane, and ends, before relaxing and in 2 cells of its face, in YF₂, S₂ at 2.7 Å", "HfTe₅ ends, before relaxing and in one cell of its face, in Te₂, HfTe at 1.5 Å, Te₂ at 2.1 Å"], "other_endings": [], "bonding": "shortest distance across 2.88 Å (Te–F, the film's atom first); contacts within 1.17 times their covalent radii and 0.7 Å of both atoms' shortest: Te–Y 5.3 per nm² at 3.59–3.65 Å", "structure": {"cell_A": [[2.013, 3.487, 0.0], [-12.08, 6.974, 0.0], [0.0, 0.0, 53.76]], "symbols": "F Y F S S Y Y S S Y F F Y F F S S Y Y S S Y F F Y F F S S Y Y S S Y F F F Y F S S Y Y S S Y F F Y F F S S Y Y S S Y F F Y F F S S Y Y S S Y F F Te Te Te Hf Te Te Te Te Hf Te Te Te Te Te Te Hf Te Te Te Te Hf Te Te Te", "substrate_atoms": 72, "positions_from_the_learned_potential_A": [[-0.24, 0.14, 7.42], [-4.26, 4.78, 7.72], [-4.24, 2.47, 7.35], [0.03, 4.63, 10.29], [-4.04, 4.66, 10.23], [1.96, 3.52, 11.75], [-1.96, 3.45, 11.66], [0.0, 2.32, 13.15], [-2.01, 5.81, 13.15], [0.0, 2.32, 15.88], [0.0, 0.0, 15.88], [-2.01, 1.16, 15.88], [-2.01, 5.81, 15.88], [-2.01, 3.49, 15.88], [-4.03, 4.65, 15.88], [0.0, 2.32, 18.62], [-2.01, 5.81, 18.62], [0.0, 0.0, 20.06], [-2.01, 3.49, 20.06], [-2.01, 1.16, 21.5], [-4.03, 4.65, 21.5], [-2.01, 1.16, 24.24], [0.0, 0.0, 24.24], [0.0, 2.32, 24.24], [-4.03, 4.65, 24.24], [-2.01, 3.49, 24.24], [-2.01, 5.81, 24.24], [-0.1, 4.64, 27.01], [-3.96, 4.56, 26.92], [1.92, 3.48, 28.49], [-2.0, 3.41, 28.56], [-0.04, 2.28, 29.88], [-2.19, 5.84, 29.92], [-4.03, 6.58, 31.79], [-4.72, 4.67, 32.59], [-5.59, 7.77, 32.59], [-6.28, 3.63, 7.42], [-10.3, 8.27, 7.72], [-10.28, 5.96, 7.35], [-6.01, 8.12, 10.29], [-10.08, 8.14, 10.23], [-4.08, 7.0, 11.75], [-8.0, 6.94, 11.66], [-6.04, 5.81, 13.15], [-8.05, 9.3, 13.15], [-6.04, 5.81, 15.88], [-6.04, 3.49, 15.88], [-8.05, 4.65, 15.88], [-8.05, 9.3, 15.88], [-8.05, 6.97, 15.88], [-10.07, 8.14, 15.88], [-6.04, 5.81, 18.62], [-8.05, 9.3, 18.62], [-6.04, 3.49, 20.06], [-8.05, 6.97, 20.06], [-8.05, 4.65, 21.5], [-10.07, 8.14, 21.5], [-8.05, 4.65, 24.24], [-6.04, 3.49, 24.24], [-6.04, 5.81, 24.24], [-10.07, 8.14, 24.24], [-8.05, 6.97, 24.24], [-8.05, 9.3, 24.24], [-6.1, 8.12, 26.97], [-10.07, 8.08, 26.99], [-4.01, 6.91, 28.18], [-8.09, 6.94, 28.46], [-5.92, 5.69, 29.85], [-8.07, 9.26, 29.87], [-9.5, 5.51, 32.48], [-8.03, 6.97, 32.07], [-10.61, 7.16, 33.06], [-7.49, 8.47, 46.4], [-5.11, 7.09, 46.41], [-1.28, 2.54, 45.08], [-7.31, 6.04, 44.72], [-2.51, 5.59, 44.39], [-10.07, 9.96, 44.37], [-5.06, 4.73, 43.21], [-9.55, 7.33, 43.21], [-0.26, 4.28, 42.9], [-6.31, 7.78, 42.55], [-0.08, 1.86, 41.22], [-2.46, 3.22, 41.22], [-8.51, 6.72, 39.1], [-6.12, 5.35, 39.11], [-0.13, 4.26, 37.51], [-6.29, 7.77, 37.45], [-3.44, 3.81, 37.05], [-11.13, 8.19, 36.77], [-4.03, 6.49, 35.96], [-8.46, 8.95, 35.81], [-1.28, 2.6, 35.31], [-7.19, 5.98, 35.29], [0.77, 3.89, 33.42], [-1.65, 5.09, 33.84]], "relaxed_positions_A": [[-0.24, 0.14, 7.42], [-4.26, 4.78, 7.72], [-4.24, 2.47, 7.35], [0.03, 4.63, 10.29], [-4.04, 4.66, 10.23], [1.96, 3.52, 11.75], [-1.96, 3.45, 11.66], [0.0, 2.32, 13.15], [-2.01, 5.81, 13.15], [0.0, 2.32, 15.88], [0.0, 0.0, 15.88], [-2.01, 1.16, 15.88], [-2.01, 5.81, 15.88], [-2.01, 3.49, 15.88], [-4.03, 4.65, 15.88], [0.0, 2.32, 18.62], [-2.01, 5.81, 18.62], [0.0, 0.0, 20.06], [-2.01, 3.49, 20.06], [-2.01, 1.16, 21.5], [-4.03, 4.65, 21.5], [-2.01, 1.16, 24.24], [0.0, 0.0, 24.24], [0.0, 2.32, 24.24], [-4.03, 4.65, 24.24], [-2.01, 3.49, 24.24], [-2.01, 5.81, 24.24], [-0.07, 4.67, 27.02], [-3.94, 4.58, 26.92], [1.93, 3.52, 28.49], [-1.97, 3.44, 28.57], [-0.01, 2.31, 29.91], [-2.17, 5.87, 29.93], [-4.02, 6.67, 31.76], [-4.68, 4.74, 32.57], [-5.56, 7.83, 32.62], [-6.28, 3.63, 7.42], [-10.3, 8.27, 7.72], [-10.28, 5.96, 7.35], [-6.01, 8.12, 10.29], [-10.08, 8.14, 10.23], [-4.08, 7.0, 11.75], [-8.0, 6.94, 11.66], [-6.04, 5.81, 13.15], [-8.05, 9.3, 13.15], [-6.04, 5.81, 15.88], [-6.04, 3.49, 15.88], [-8.05, 4.65, 15.88], [-8.05, 9.3, 15.88], [-8.05, 6.97, 15.88], [-10.07, 8.14, 15.88], [-6.04, 5.81, 18.62], [-8.05, 9.3, 18.62], [-6.04, 3.49, 20.06], [-8.05, 6.97, 20.06], [-8.05, 4.65, 21.5], [-10.07, 8.14, 21.5], [-8.05, 4.65, 24.24], [-6.04, 3.49, 24.24], [-6.04, 5.81, 24.24], [-10.07, 8.14, 24.24], [-8.05, 6.97, 24.24], [-8.05, 9.3, 24.24], [-6.06, 8.15, 26.97], [-10.06, 8.13, 26.99], [-3.99, 6.94, 28.17], [-8.08, 6.98, 28.43], [-5.92, 5.71, 29.85], [-8.04, 9.29, 29.85], [-9.45, 5.57, 32.44], [-7.96, 7.01, 32.06], [-10.41, 7.23, 33.21], [-7.51, 8.46, 46.43], [-5.13, 7.09, 46.44], [-1.29, 2.53, 45.11], [-7.32, 6.03, 44.75], [-2.53, 5.58, 44.41], [-10.09, 9.95, 44.4], [-5.07, 4.73, 43.24], [-9.56, 7.32, 43.23], [-0.28, 4.28, 42.93], [-6.33, 7.78, 42.58], [-0.09, 1.85, 41.24], [-2.48, 3.22, 41.25], [-8.52, 6.71, 39.12], [-6.14, 5.35, 39.13], [-0.21, 4.25, 37.57], [-6.32, 7.77, 37.47], [-3.47, 3.8, 37.03], [-11.17, 8.18, 36.86], [-4.06, 6.49, 35.96], [-8.54, 8.96, 35.88], [-1.3, 2.56, 35.35], [-7.25, 6.0, 35.31], [0.82, 3.74, 33.57], [-1.59, 5.02, 33.82]], "largest_force_eV_per_A": 0.044}, "notes_on_the_results": {"warnings": ["YSF's bare levels, and so the dipole, are those of its partly filled plane, and may be far from a real surface's. So may the line-up, where the crystals hardly bond.", "HfTe₅ has few states at its Fermi level, which its faces, strain or doping can therefore move, and it's calculated without spin–orbit coupling. On this k-mesh its slab shows a gap of 0.24 eV, within which that level is unsure, and the standard errors allow half of it.", "The joined cell has rearranged, moving an atom of F in YSF by 3.6 Å, and another search could end elsewhere.", "Alone, the slab of YSF has rearranged, moving an atom of F by 3.4 Å, much as in the joined cell. Its bare levels are that slab's, and the work is measured against it."]}, "run_times": ["structure search with the learned potential PET-MAD and D3 (96 atoms): 316 s on 16 vCPUs (AMD EPYC).", "r²SCAN+rVV10 potentials and edges of a bulk crystal in our DFT code (12 atoms): 7 s on 16 vCPUs (AMD EPYC).", "HSE06 band edges of a bulk crystal in our DFT code (12 atoms): 9 s on 16 vCPUs (AMD EPYC).", "r²SCAN+rVV10 relaxation of a slab in our DFT code, 3 runs (24 to 96 atoms): 43 to 541 s each on 16 vCPUs (Intel Xeon).", "r²SCAN+rVV10 single point of a slab in our DFT code (96 atoms): 198 s on 60 vCPUs (AMD EPYC).", "r²SCAN+rVV10 single point of a slab in our DFT code, 2 runs (24 to 72 atoms): 228 to 327 s each on 16 vCPUs (Intel Xeon)."]}